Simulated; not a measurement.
{"subject": "Diffusion of Ge as an interstitial, or on a site beside an interstitial Si atom, at charge 0, along the Σ5 (001) twist boundary of Si (diamond)", "series": ["Interstitials diffusing along the Σ5 (001) twist boundary of Si (diamond), in which the moving element or its charge changes", "Diffusion of Ge as an interstitial, or on a site beside an interstitial Si atom, at charge 0, along grain boundaries of Si (diamond), in which the boundary changes"], "method": "Plane-wave PAW r²SCAN, at a cutoff of 360 eV, with no spin–orbit coupling, zero-point energy, tunnelling or entropy. The periodic cell has 252 sites and one defect, 12.2 Å from its images. Its size is fixed, as are the atoms at its second boundary, 15.7 Å away on one side and 18.2 Å on the other side. The perfect crystal's cell has 216 sites, and meshes that are about as dense. A learned potential proposed the defect's forms and the hops between them, some of several atoms at once, within about 4.5 Å of the boundary. An optimiser of ours then relaxed on r²SCAN's forces the forms that might be lowest, and the forms and saddles of the lowest routes, aiming at 0.03 eV/Å, on 4 k-points and with a Gaussian smearing of 0.01 eV. Those runs had no spin. For some lesser hop it found only a path that stays under the route's top, and no saddle. Hops in which atoms pass from site to site in a ring round the cell were left out. Each relaxed hop was traced from end to end, in steps that move no atom by more than about 0.7 Å, so a short one may have no points but its ends and its top. No frequencies were calculated. Each energy is a single point on 4 k-points, with a search for lower electronic states, extrapolated from a smearing of 0.01 eV. In the hybrids that search is the program's lighter one. The other methods are such single points on r²SCAN's deciding structures, on 4 k-points, scaled to their own volume of Si: HSE06 (300 eV, lengths × 0.999), DD-PBE0 (300 eV, lengths × 1.0024) and PBEsol (300 eV, lengths × 0.9978). Lengths, charges and moments are r²SCAN's. DD-PBE0 is a dielectric-dependent hybrid, whose share of exact exchange, 0.085, is one over r²SCAN's electronic permittivity of the host. Levels are means over the k-points, counted from the perfect crystal's valence edge. One with little share near the defect is the host's. A route is a chain of hops that carries Ge on without end, at least partly along the named direction, and its migration barrier is its highest point over that defect's lowest form. A guest and its vacancy or extra atom travel together, within about half the cell's width, so routes on which they part are left out. Each migration barrier counts from the lowest state in its own cell, so where the boundary binds the mover it can have a higher one than the crystal and still carry more.", "known_errors": "In random cases with a gap, a second search, twice as hard and on another potential, changed the easiest direction's value by 0.14 eV on average (10% of the mean value), and by over 0.1 eV in 2 of 12, and the other direction's by 0.05 eV on average (3% of the mean value), and by over 0.1 eV in 1 of 10. In tests, mostly of metals' grain boundaries, a new search in a cell of about twice the area changed the easiest direction's value by 0.15 eV on average (8% of the mean value), and by over 0.1 eV in 7 of 12, and the other direction's by 0.13 eV on average (6% of the mean value), and by over 0.1 eV in 3 of 11. One ordered boundary or interface at 0 K isn't a real one, which is more disordered and has many routes.", "lab_check": "Too few measurements could be compared to pass or fail our migration barriers in semiconductors. The mean error of r²SCAN was 1.39 eV for 5 activation energies of guests in polycrystalline Si, two of them of one guest (51% of their size, with 4 of ours too low). A dopant's measured one includes the cost of forming the defect that carries it, which a migration barrier doesn't. Counted instead from the dopant on its site, as we did only afterwards, As's two values are 30 and 33% too low.", "clean_boundary": {"method": "r²SCAN", "crystal": "diamond", "sigma": 5, "disorientation_deg": 36.87, "energy_J_m2": 0.833, "excess_volume_A": -0.2, "work_of_separation_J_m2": 2.68, "roomiest_hole_radius_A": 2.56, "roomiest_hole_radius_in_the_bulk_A": 2.36, "repeat_in_coincidence_cells": 1, "found_by": "A search of 7,243 trials on interatomic potentials, ranked by the learned PET-MAD, varied the grains' slide, the boundary's number of atoms and its repeat, at the crystal's composition. r²SCAN relaxed the lowest candidates, and this is the lowest of those that ended soundly, or the simplest that ties with it. Another form lies within 3% of its energy."}, "gap_of_the_perfect_crystal_eV": {"r²SCAN": 0.77, "HSE06": 1.13, "DD-PBE0": 0.99, "PBEsol": 0.47}, "in_the_perfect_crystal": [{"defect": "Ge as an interstitial, or on a site beside an interstitial Si atom", "searched": {"PET-MAD": {"starts": 104, "forms": 11, "paths": 449}, "r²SCAN": {"forms": 17, "paths": 18, "further_tops_looked_at": 22}}, "forms": [{"form": "A", "Ge": {"neighbours_A": {"Si": [2.39, 2.39, 2.39, 2.41]}, "next_atom_beyond_those_A": 3.82, "Voronoi_volume_A3": 20.9, "from_the_nearest_Si_site_A": 0.06, "Bader_charge_e": -0.39}, "Si_atom_farthest_off_a_site": {"neighbours_A": {"Si": [2.36, 2.37, 2.38, 2.38, 2.38, 2.38]}, "next_atom_beyond_those_A": 3.29, "Voronoi_volume_A3": 15.9, "from_the_nearest_Si_site_A": 2.22}, "Ge_to_that_A": 4.51, "host_atoms_well_off_their_sites": 1, "levels": {"r²SCAN": {"highest_filled": {"eV": 0.24, "share_near_the_defect": 0.49}, "lowest_empty": {"eV": 0.96, "share_near_the_defect": 0.08}}, "HSE06": {"highest_filled": {"eV": 0.39, "share_near_the_defect": 0.51}, "lowest_empty": {"eV": 1.33, "share_near_the_defect": 0.07}}}, "over_the_lowest_form_eV": {"r²SCAN": 0.0}}, {"form": "B", "Ge": {"neighbours_A": {"Si": [2.37, 2.46, 2.55, 2.55, 2.86, 2.88, 2.88]}, "next_atom_beyond_those_A": 3.31, "Voronoi_volume_A3": 18.9, "from_the_nearest_Si_site_A": 1.44, "Bader_charge_e": -0.18}, "host_atoms_well_off_their_sites": 1, "levels": {"r²SCAN": {"highest_filled": {"eV": -0.02, "share_near_the_defect": 0.36}, "lowest_empty": {"eV": 0.78, "share_near_the_defect": 0.32}}, "HSE06": {"highest_filled": {"eV": 0.06, "share_near_the_defect": 0.39}, "lowest_empty": {"eV": 1.15, "share_near_the_defect": 0.3}}}, "over_the_lowest_form_eV": {"r²SCAN": 0.01}}, {"form": "C", "Ge": {"neighbours_A": {"Si": [2.38, 2.38, 2.38, 2.4]}, "next_atom_beyond_those_A": 3.63, "Voronoi_volume_A3": 20.8, "from_the_nearest_Si_site_A": 0.06, "Bader_charge_e": -0.38}, "Si_atom_farthest_off_a_site": {"neighbours_A": {"Si": [2.37, 2.37, 2.37, 2.38, 2.38, 2.38]}, "next_atom_beyond_those_A": 3.44, "Voronoi_volume_A3": 16.1, "from_the_nearest_Si_site_A": 2.24}, "Ge_to_that_A": 3.63, "host_atoms_well_off_their_sites": 1, "levels": {"r²SCAN": {"highest_filled": {"eV": 0.16, "share_near_the_defect": 0.46}, "lowest_empty": {"eV": 0.96, "share_near_the_defect": 0.08}}}, "over_the_lowest_form_eV": {"r²SCAN": 0.03}}, {"form": "D", "Ge": {"neighbours_A": {"Si": [2.39, 2.39, 2.39, 2.39]}, "next_atom_beyond_those_A": 3.49, "Voronoi_volume_A3": 20.7, "from_the_nearest_Si_site_A": 0.03, "Bader_charge_e": -0.38}, "Si_atom_farthest_off_a_site": {"neighbours_A": {"Si": [2.32, 2.39, 2.48, 2.48, 2.88, 2.89, 2.9]}, "next_atom_beyond_those_A": 3.37, "Voronoi_volume_A3": 18.3, "from_the_nearest_Si_site_A": 1.39}, "Ge_to_that_A": 3.49, "host_atoms_well_off_their_sites": 2, "levels": {"r²SCAN": {"highest_filled": {"eV": -0.02, "share_near_the_defect": 0.38}, "lowest_empty": {"eV": 0.76, "share_near_the_defect": 0.34}}}, "over_the_lowest_form_eV": {"r²SCAN": 0.07}}], "main_hops": [{"hop": 1, "between_forms": ["A", "C"], "atoms_that_move_A": [["Si", 1.76]], "Si_at_the_top": {"neighbours_A": {"Si": [2.4, 2.4, 2.51, 2.54, 2.57, 2.74, 2.74, 2.78, 2.79, 2.99]}, "next_atom_beyond_those_A": 4.32, "Voronoi_volume_A3": 15.6, "Bader_charge_e": 0.11, "moment_muB": 0.14}, "levels": {"r²SCAN": {"highest_filled": {"eV": 0.92, "share_near_the_defect": 0.17}, "lowest_empty": {"eV": 0.95, "share_near_the_defect": 0.18}, "cell_moment_muB": 0.97}}, "top_over_its_two_ends_eV": {"r²SCAN": [0.38, 0.35]}, "top_over_the_lowest_form_eV": {"r²SCAN": 0.38}}, {"hop": 2, "between_forms": ["C", "B"], "atoms_that_move_A": [["Si", 3.02], ["Ge", 1.42]], "Ge_at_the_top": {"neighbours_A": {"Si": [2.39, 2.4, 2.46, 2.47, 2.82]}, "next_atom_beyond_those_A": 3.82, "Voronoi_volume_A3": 20.6, "Bader_charge_e": -0.35, "moment_muB": -0.02}, "levels": {"r²SCAN": {"highest_filled": {"eV": 0.94, "share_near_the_defect": 0.23}, "lowest_empty": {"eV": 0.98, "share_near_the_defect": 0.26}, "cell_moment_muB": -1.0}, "HSE06": {"highest_filled": {"eV": 1.29, "share_near_the_defect": 0.2}, "lowest_empty": {"eV": 1.35, "share_near_the_defect": 0.25}, "cell_moment_muB": 1.0}}, "top_over_its_two_ends_eV": {"r²SCAN": [0.37, 0.4]}, "top_over_the_lowest_form_eV": {"r²SCAN": 0.41}}, {"hop": 3, "between_forms": ["B", "B"], "atoms_that_move_A": [["Ge", 1.33], ["Si", 1.3], ["Si", 1.3]], "Ge_at_the_top": {"neighbours_A": {"Si": [2.31, 2.36, 2.47, 2.54, 2.58, 2.72]}, "next_atom_beyond_those_A": 3.02, "Voronoi_volume_A3": 17.0}, "levels": {"r²SCAN": {"highest_filled": {"eV": 0.41, "share_near_the_defect": 0.62}, "lowest_empty": {"eV": 0.86, "share_near_the_defect": 0.33}}, "HSE06": {"highest_filled": {"eV": 0.56, "share_near_the_defect": 0.65}, "lowest_empty": {"eV": 1.23, "share_near_the_defect": 0.31}}}, "top_over_its_two_ends_eV": {"r²SCAN": [0.45, 0.45]}, "top_over_the_lowest_form_eV": {"r²SCAN": 0.46}}], "lowest_route_in_any_direction": {"hops_in_a_repeat": 9, "repeat_A": 3.85, "highest_hop": 3, "migration_barrier_eV": {"r²SCAN": 0.46, "HSE06": 0.68, "DD-PBE0": 0.55, "PBEsol": 0.51}}}], "at_the_boundary": [{"defect": "Ge as an interstitial, or on a site beside an interstitial Si atom", "searched": {"PET-MAD": {"starts": 364, "forms": 200, "paths": 712}, "r²SCAN": {"forms": 40, "paths": 17, "further_tops_looked_at": 35}}, "forms": [{"form": "A", "Ge": {"height_A": 0.04, "neighbours_A": {"Si": [2.38, 2.38, 2.65, 2.67, 2.89, 2.91, 2.98, 3.0]}, "next_atom_beyond_those_A": 3.49, "Voronoi_volume_A3": 17.9, "from_the_nearest_Si_site_A": 1.87}, "levels": {"r²SCAN": {"highest_filled": {"eV": 0.34, "share_near_the_defect": 0.46}, "lowest_empty": {"eV": 0.87, "share_near_the_defect": 0.41}}, "HSE06": {"highest_filled": {"eV": 0.45, "share_near_the_defect": 0.48}, "lowest_empty": {"eV": 1.23, "share_near_the_defect": 0.42}}}, "over_the_lowest_form_eV": {"r²SCAN": 0.0}}, {"form": "B", "Ge": {"height_A": 0.09, "neighbours_A": {"Si": [2.4, 2.43, 2.44, 2.49]}, "next_atom_beyond_those_A": 3.56, "Voronoi_volume_A3": 21.2, "from_the_nearest_Si_site_A": 0.1}, "Si_atom_farthest_off_a_site": {"height_A": 0.08, "neighbours_A": {"Si": [2.31, 2.32, 2.52, 2.61]}, "next_atom_beyond_those_A": 2.88, "Voronoi_volume_A3": 17.4, "from_the_nearest_Si_site_A": 1.79}, "Ge_to_that_A": 4.91, "host_atoms_well_off_their_sites": 1, "levels": {"r²SCAN": {"highest_filled": {"eV": 0.4, "share_near_the_defect": 0.54}, "lowest_empty": {"eV": 0.75, "share_near_the_defect": 0.5}}, "HSE06": {"highest_filled": {"eV": 0.51, "share_near_the_defect": 0.56}, "lowest_empty": {"eV": 1.09, "share_near_the_defect": 0.51}}}, "over_the_lowest_form_eV": {"r²SCAN": 0.04}}, {"form": "C", "Ge": {"height_A": 1.18, "neighbours_A": {"Si": [2.39, 2.4, 2.61, 2.79, 2.82, 2.88]}, "next_atom_beyond_those_A": 3.11, "Voronoi_volume_A3": 19.0, "from_the_nearest_Si_site_A": 2.0}, "levels": {"r²SCAN": {"highest_filled": {"eV": 0.13, "share_near_the_defect": 0.47}, "lowest_empty": {"eV": 0.7, "share_near_the_defect": 0.44}}}, "over_the_lowest_form_eV": {"r²SCAN": 0.54}}, {"form": "D", "Ge": {"height_A": 1.14, "neighbours_A": {"Si": [2.37, 2.49, 2.54, 2.69, 2.82, 2.83, 2.93]}, "next_atom_beyond_those_A": 3.25, "Voronoi_volume_A3": 18.5, "from_the_nearest_Si_site_A": 1.36}, "Si_atom_farthest_off_a_site": {"height_A": 1.96, "neighbours_A": {"Si": [2.3, 2.38, 2.44], "Ge": [2.49]}, "next_atom_beyond_those_A": 2.85, "Voronoi_volume_A3": 18.4, "from_the_nearest_Si_site_A": 1.39}, "Ge_to_that_A": 2.49, "host_atoms_well_off_their_sites": 1, "levels": {"r²SCAN": {"highest_filled": {"eV": 0.14, "share_near_the_defect": 0.44}, "lowest_empty": {"eV": 0.98, "share_near_the_defect": 0.29}}}, "over_the_lowest_form_eV": {"r²SCAN": 0.98}}, {"form": "E", "Ge": {"height_A": 0.34, "neighbours_A": {"Si": [2.38, 2.47, 2.48, 2.5, 2.54, 2.58, 2.85, 2.96]}, "next_atom_beyond_those_A": 3.41, "Voronoi_volume_A3": 16.6, "from_the_nearest_Si_site_A": 2.24}, "levels": {"r²SCAN": {"highest_filled": {"eV": 0.61, "share_near_the_defect": 0.41}, "lowest_empty": {"eV": 0.98, "share_near_the_defect": 0.14}}}, "over_the_lowest_form_eV": {"r²SCAN": 1.18}}, {"form": "F", "Ge": {"height_A": 0.04, "neighbours_A": {"Si": [2.36, 2.43, 2.51, 2.55, 2.75, 2.87, 2.97]}, "next_atom_beyond_those_A": 3.15, "Voronoi_volume_A3": 18.4, "from_the_nearest_Si_site_A": 1.51}, "host_atoms_well_off_their_sites": 1, "levels": {"r²SCAN": {"highest_filled": {"eV": 0.25, "share_near_the_defect": 0.42}, "lowest_empty": {"eV": 1.0, "share_near_the_defect": 0.18}}}, "over_the_lowest_form_eV": {"r²SCAN": 1.25}}], "main_hops": [{"hop": 1, "between_forms": ["one that isn't listed", "one that isn't listed"], "atoms_that_move_A": [["Ge", 1.59], ["Si", 1.41]], "Ge_at_the_top": {"height_A": 0.65, "neighbours_A": {"Si": [2.41, 2.44, 2.52, 2.52, 2.61, 2.79, 2.81, 2.83, 2.93]}, "next_atom_beyond_those_A": 3.55, "Voronoi_volume_A3": 16.5}, "levels": {"r²SCAN": {"highest_filled": {"eV": 0.45, "share_near_the_defect": 0.52}, "lowest_empty": {"eV": 1.06, "share_near_the_defect": 0.11}}}, "top_over_the_lowest_form_eV": {"r²SCAN": 1.57}}, {"hop": 2, "between_forms": ["one that isn't listed", "A"], "atoms_that_move_A": [["Ge", 2.16], ["Si", 1.71]], "Ge_at_the_top": {"height_A": 0.52, "neighbours_A": {"Si": [2.28, 2.56, 2.58, 2.68, 2.73, 2.93, 2.97]}, "next_atom_beyond_those_A": 3.13, "Voronoi_volume_A3": 17.9}, "levels": {"r²SCAN": {"highest_filled": {"eV": 0.48, "share_near_the_defect": 0.52}, "lowest_empty": {"eV": 0.84, "share_near_the_defect": 0.39}}}, "top_over_the_lowest_form_eV": {"r²SCAN": 1.61}}, {"hop": 3, "between_forms": ["one that isn't listed", "A"], "atoms_that_move_A": [["Ge", 2.15], ["Si", 1.71]], "Ge_at_the_top": {"height_A": 0.4, "neighbours_A": {"Si": [2.28, 2.56, 2.58, 2.68, 2.75, 2.94, 2.97]}, "next_atom_beyond_those_A": 3.12, "Voronoi_volume_A3": 17.9}, "levels": {"r²SCAN": {"highest_filled": {"eV": 0.47, "share_near_the_defect": 0.52}, "lowest_empty": {"eV": 0.84, "share_near_the_defect": 0.4}}, "HSE06": {"highest_filled": {"eV": 0.61, "share_near_the_defect": 0.54}, "lowest_empty": {"eV": 1.19, "share_near_the_defect": 0.4}}}, "top_over_the_lowest_form_eV": {"r²SCAN": 1.62}}, {"hop": 4, "between_forms": ["D", "E"], "atoms_that_move_A": [["Ge", 1.58], ["Si", 1.42]], "Ge_at_the_top": {"height_A": 1.5, "neighbours_A": {"Si": [2.34, 2.52, 2.57, 2.63, 2.67, 2.71, 2.77, 2.77, 2.85]}, "next_atom_beyond_those_A": 3.3, "Voronoi_volume_A3": 16.1}, "levels": {"r²SCAN": {"highest_filled": {"eV": 0.59, "share_near_the_defect": 0.49}, "lowest_empty": {"eV": 0.95, "share_near_the_defect": 0.35}}, "HSE06": {"highest_filled": {"eV": 0.74, "share_near_the_defect": 0.51}, "lowest_empty": {"eV": 1.32, "share_near_the_defect": 0.34}}}, "top_over_its_two_ends_eV": {"r²SCAN": [0.67, 0.47]}, "top_over_the_lowest_form_eV": {"r²SCAN": 1.65}}, {"hop": 5, "between_forms": ["one that isn't listed", "one that isn't listed"], "atoms_that_move_A": [["Ge", 2.61], ["Si", 0.91]], "Ge_at_the_top": {"height_A": 1.93, "neighbours_A": {"Si": [2.39, 2.42, 2.56, 2.58, 2.59, 2.67, 2.73, 2.79, 2.95]}, "next_atom_beyond_those_A": 3.19, "Voronoi_volume_A3": 16.0}, "levels": {"r²SCAN": {"highest_filled": {"eV": 0.65, "share_near_the_defect": 0.47}, "lowest_empty": {"eV": 1.02, "share_near_the_defect": 0.16}}, "HSE06": {"highest_filled": {"eV": 0.8, "share_near_the_defect": 0.5}, "lowest_empty": {"eV": 1.38, "share_near_the_defect": 0.15}}}, "top_over_the_lowest_form_eV": {"r²SCAN": 1.66}}, {"hop": 6, "between_forms": ["C", "F"], "atoms_that_move_A": [["Ge", 1.84], ["Si", 1.22]], "Ge_at_the_top": {"height_A": 0.53, "neighbours_A": {"Si": [2.38, 2.42, 2.47, 2.5]}, "next_atom_beyond_those_A": 2.92, "Voronoi_volume_A3": 18.1}, "levels": {"r²SCAN": {"highest_filled": {"eV": 0.22, "share_near_the_defect": 0.53}, "lowest_empty": {"eV": 0.96, "share_near_the_defect": 0.35}}, "HSE06": {"highest_filled": {"eV": 0.3, "share_near_the_defect": 0.55}, "lowest_empty": {"eV": 1.32, "share_near_the_defect": 0.34}}}, "top_over_its_two_ends_eV": {"r²SCAN": [1.16, 0.45]}, "top_over_the_lowest_form_eV": {"r²SCAN": 1.7}}], "lowest_route_along_[310]": {"hops_in_a_repeat": 7, "repeat_A": {"[310]": 8.61, "[-130]": 0.0}, "highest_hop": 4, "migration_barrier_eV": {"r²SCAN": 1.65, "HSE06": 1.67, "DD-PBE0": 1.51, "PBEsol": 1.33}}, "lowest_route_along_[-130]": {"hops_in_a_repeat": 15, "repeat_A": {"[310]": 8.61, "[-130]": 8.61}, "highest_hop": 6, "migration_barrier_eV": {"r²SCAN": 1.7, "HSE06": 1.72, "DD-PBE0": 1.64, "PBEsol": 1.51}}}], "result": {"in the perfect crystal": {"migration_barrier_eV": {"r²SCAN": 0.46, "HSE06": 0.68, "DD-PBE0": 0.55, "PBEsol": 0.51}}, "along [310]": {"migration_barrier_eV": {"r²SCAN": 1.65, "HSE06": 1.67, "DD-PBE0": 1.51, "PBEsol": 1.33}}, "along [-130]": {"migration_barrier_eV": {"r²SCAN": 1.7, "HSE06": 1.72, "DD-PBE0": 1.64, "PBEsol": 1.51}}, "segregation_energy_eV_negative_if_bound": {"r²SCAN": -1.75, "HSE06": -1.74, "DD-PBE0": -1.6, "PBEsol": -1.37}, "easiest_top_over_the_lowest_state_in_the_perfect_crystal_eV": {"r²SCAN": -0.1, "HSE06": -0.07, "DD-PBE0": -0.08, "PBEsol": -0.04}, "easiest_direction_less_the_perfect_crystal_eV": {"r²SCAN": 1.19, "HSE06": 0.98, "DD-PBE0": 0.96, "PBEsol": 0.82}, "agreement": "The methods agree on the sign. In r²SCAN, HSE06, DD-PBE0 and PBEsol the migration barrier is higher along the boundary. They span 0.37 eV, or 31% of the largest.", "with_the_segregation_energy_counted": {"about": "That difference plus the segregation energy is the change in the activation energy of the flux that this defect carries, while it's dilute and in equilibrium with the perfect crystal. A strongly bound one soon fills its sites, and then gains less. Another defect may carry more.", "easiest_direction_less_the_perfect_crystal_eV": {"r²SCAN": -0.55, "HSE06": -0.76, "DD-PBE0": -0.63, "PBEsol": -0.55}, "agreement": "The methods agree on the sign. In r²SCAN, HSE06, DD-PBE0 and PBEsol that flux has a lower activation energy along the boundary. They span 0.21 eV, or 28% of the largest."}, "log10_rates": {"about": "The common logarithm of (kT/h) exp(−E/kT), per second, with that migration barrier as E. The prefactor is assumed, and entropies and correlation are left out, so it may be off by a few powers of ten. It's for a defect that is already there.", "at_400_C": {"easiest direction": {"r²SCAN": 0.8, "HSE06": 0.6, "DD-PBE0": 1.8, "PBEsol": 3.2, "spread": 2.6}, "perfect crystal": {"r²SCAN": 9.7, "HSE06": 8.1, "DD-PBE0": 9.0, "PBEsol": 9.3, "spread": 1.6}}, "at_1000_C": {"easiest direction": {"r²SCAN": 6.9, "HSE06": 6.8, "DD-PBE0": 7.4, "PBEsol": 8.2, "spread": 1.4}, "perfect crystal": {"r²SCAN": 11.6, "HSE06": 10.7, "DD-PBE0": 11.2, "PBEsol": 11.4, "spread": 0.9}}}}, "structures": {"of": "Ge as an interstitial, or on a site beside an interstitial Si atom, at the boundary, relaxed in r²SCAN", "cell_A": [[8.6081, 8.6081, 0.0], [-8.6081, 8.6081, 0.0], [1.5371, -4.3035, 33.903]], "boundary_at_z_A": 16.95, "symbols": "Si Si Si Si Si Si Si Si Si Si Si Si Si Si Si Si Si Si Si Si Si Si Si Si Si Si Si Si Si Si Si Si Si Si Si Si Si Si Si Si Si Si Si Si Si Si Si Si Si Si Si Si Si Si Si Si Si Si Si Si Si Si Si Si Si Si Si Si Si Si Si Si Si Si Si Si Si Si Si Si Si Si Si Si Si Si Si Si Si Si Si Si Si Si Si Si Si Si Si Si Si Si Si Si Si Si Si Si Si Si Si Si Si Si Si Si Si Si Si Si Si Si Si Si Si Si Si Si Si Si Si Si Si Si Si Si Si Si Si Si Si Si Si Si Si Si Si Si Si Si Si Si Si Si Si Si Si Si Si Si Si Si Si Si Si Si Si Si Si Si Si Si Si Si Si Si Si Si Si Si Si Si Si Si Si Si Si Si Si Si Si Si Si Si Si Si Si Si Si Si Si Si Si Si Si Si Si Si Si Si Si Si Si Si Si Si Si Si Si Si Si Si Si Si Si Si Si Si Si Si Si Si Si Si Si Si Si Si Si Si Si Si Si Si Si Si Si Si Si Si Si Si Ge", "lowest_form_A": [[1.14, 3.51, 0.18], [2.29, 1.55, 0.42], [5.96, 2.1, 0.69], [6.83, 5.95, 0.91], [0.69, 0.08, 1.31], [4.99, 7.39, 1.31], [3.16, 5.95, 1.7], [4.03, 2.1, 1.92], [7.7, 1.55, 2.19], [0.24, 3.51, 2.43], [1.67, 7.29, 2.92], [7.29, 5.19, 3.05], [3.61, 4.06, 3.06], [4.88, 0.3, 3.14], [6.64, -4.01, 33.38], [7.92, -0.24, 33.46], [4.24, 0.88, 33.46], [9.86, 2.98, 33.59], [1.14, 12.12, 0.18], [2.29, 10.16, 0.42], [5.96, 10.71, 0.69], [6.83, 14.56, 0.91], [0.69, 8.69, 1.31], [4.99, 16.0, 1.31], [3.16, 14.56, 1.7], [4.03, 10.7, 1.92], [7.7, 10.16, 2.19], [0.24, 12.12, 2.43], [1.67, 15.9, 2.92], [7.29, 13.79, 3.05], [3.61, 12.67, 3.06], [4.88, 8.9, 3.14], [6.64, 4.6, 33.38], [7.92, 8.37, 33.46], [4.24, 9.49, 33.46], [9.86, 11.59, 33.59], [1.78, 3.25, 4.25], [6.74, 1.14, 4.28], [5.38, 4.72, 4.36], [8.67, 6.45, 4.38], [3.23, -0.5, 4.46], [2.49, 1.38, 5.62], [7.75, -0.43, 5.67], [4.34, 6.42, 5.68], [6.07, 2.94, 5.69], [0.9, 4.77, 5.77], [4.28, 2.15, 7.0], [6.03, 7.33, 7.03], [0.85, 0.48, 7.04], [7.77, 3.84, 7.07], [2.64, 5.58, 7.08], [6.88, 5.6, 8.38], [1.76, 7.34, 8.36], [5.15, 0.42, 8.37], [3.46, 3.85, 8.41], [8.6, 2.15, 8.48], [8.64, 6.46, 9.7], [5.16, 4.76, 9.74], [3.47, -0.43, 9.78], [6.85, 1.24, 9.77], [1.75, 3.02, 9.8], [5.95, 3.0, 11.05], [0.86, 4.77, 11.12], [7.78, -0.48, 11.12], [2.6, 1.29, 11.14], [4.31, 6.46, 11.14], [7.7, 3.79, 12.33], [2.55, 5.67, 12.51], [4.29, 2.19, 12.5], [0.87, 0.45, 12.5], [6.14, -1.39, 12.54], [5.41, 0.5, 13.71], [8.57, 2.17, 13.8], [3.27, 3.9, 13.84], [1.92, -1.08, 13.92], [6.8, 5.37, 13.76], [3.77, -0.25, 15.06], [5.05, 4.58, 15.13], [1.34, 3.44, 15.16], [6.93, 1.35, 15.27], [8.58, 5.23, 15.25], [0.93, -1.48, 16.01], [4.59, 6.53, 16.29], [5.47, 2.7, 16.54], [3.6, 1.25, 16.92], [7.92, -0.05, 16.9], [1.76, 2.68, 17.31], [2.64, -2.08, 17.52], [6.31, -1.52, 17.78], [7.24, 5.23, 18.57], [8.9, 1.36, 18.52], [5.75, 3.46, 18.82], [2.18, 4.57, 18.68], [3.49, -0.28, 18.74], [9.03, 5.37, 20.04], [5.34, -1.13, 19.88], [3.84, 3.87, 20.08], [7.27, 2.18, 20.0], [1.83, 0.49, 20.08], [1.11, -1.36, 21.32], [6.35, 0.45, 21.29], [4.66, 5.68, 21.29], [2.87, 2.16, 21.38], [8.14, 3.79, 21.47], [2.9, -2.14, 22.66], [8.04, -0.47, 22.66], [6.36, 4.76, 22.67], [4.62, 1.28, 22.68], [1.2, 3.03, 22.76], [8.96, 1.24, 24.03], [3.76, -0.43, 24.04], [5.48, 3.03, 24.02], [7.2, -2.15, 24.05], [2.07, 4.76, 24.07], [7.22, 2.15, 25.36], [5.48, -1.3, 25.39], [8.94, -3.0, 25.4], [2.04, 0.43, 25.41], [3.78, 3.87, 25.42], [6.34, 0.43, 26.72], [8.08, 3.88, 26.74], [9.8, -1.31, 26.76], [4.66, -3.0, 26.78], [2.9, 2.15, 26.78], [8.05, -0.45, 28.08], [2.92, -2.15, 28.09], [4.64, 1.28, 28.12], [6.38, 4.74, 28.12], [9.78, 3.04, 28.14], [8.88, 1.28, 29.41], [3.76, -0.45, 29.46], [5.5, 3.02, 29.46], [2.08, 4.77, 29.49], [7.25, -2.15, 29.51], [2.01, 0.47, 30.74], [7.19, 2.12, 30.82], [5.46, -1.36, 30.83], [3.78, 3.86, 30.84], [9.04, -2.92, 30.89], [8.29, 3.81, 32.06], [2.86, 2.15, 32.14], [6.16, 0.42, 32.15], [4.79, -3.17, 32.23], [9.75, -1.06, 32.27], [1.78, 11.86, 4.25], [6.74, 9.74, 4.28], [5.38, 13.32, 4.36], [8.67, 15.06, 4.38], [3.23, 8.11, 4.46], [2.48, 9.99, 5.63], [7.76, 8.17, 5.68], [4.33, 15.02, 5.68], [6.07, 11.55, 5.68], [0.9, 13.38, 5.78], [4.28, 10.76, 7.01], [6.02, 15.93, 7.02], [0.83, 9.1, 7.05], [7.77, 12.45, 7.06], [2.65, 14.18, 7.09], [6.88, 14.2, 8.37], [1.78, 15.95, 8.38], [5.16, 9.04, 8.38], [3.46, 12.45, 8.42], [8.62, 10.76, 8.46], [8.63, 15.06, 9.7], [5.17, 13.36, 9.74], [3.45, 8.18, 9.77], [6.88, 9.88, 9.76], [1.75, 11.62, 9.81], [6.02, 11.64, 11.05], [0.86, 13.38, 11.12], [7.8, 8.14, 11.1], [2.6, 9.89, 11.14], [4.34, 15.06, 11.16], [7.74, 12.45, 12.41], [2.56, 14.29, 12.5], [4.35, 10.77, 12.44], [0.86, 9.05, 12.51], [6.11, 7.25, 12.47], [5.4, 9.09, 13.72], [8.57, 10.77, 13.81], [3.37, 12.48, 13.72], [1.88, 7.48, 13.92], [6.87, 13.99, 13.94], [3.73, 8.33, 15.05], [5.04, 13.18, 15.13], [1.47, 12.07, 14.98], [6.95, 9.94, 15.26], [8.38, 13.72, 15.78], [0.92, 7.08, 16.02], [4.57, 15.13, 16.28], [5.46, 11.28, 16.49], [3.62, 9.85, 16.87], [7.92, 8.55, 16.9], [1.77, 11.31, 17.26], [2.65, 6.52, 17.52], [6.29, 7.14, 17.79], [7.44, 13.72, 18.02], [8.88, 9.94, 18.54], [5.88, 12.05, 18.64], [2.17, 13.19, 18.67], [3.45, 8.36, 18.73], [8.96, 13.99, 19.86], [5.3, 7.53, 19.88], [3.95, 12.51, 19.96], [7.26, 10.78, 19.99], [1.81, 9.11, 20.09], [1.09, 7.23, 21.25], [6.34, 9.07, 21.3], [4.67, 14.28, 21.29], [2.94, 10.8, 21.32], [8.1, 12.45, 21.39], [2.87, 6.46, 22.64], [8.03, 8.15, 22.68], [6.36, 13.37, 22.67], [4.62, 9.9, 22.68], [1.27, 11.6, 22.77], [8.92, 9.88, 24.04], [3.73, 8.18, 24.02], [5.48, 11.64, 24.03], [7.2, 6.46, 24.06], [2.08, 13.36, 24.08], [7.2, 10.76, 25.39], [5.46, 7.31, 25.38], [8.94, 5.61, 25.39], [2.04, 9.03, 25.42], [3.79, 12.49, 25.44], [6.32, 9.03, 26.73], [8.08, 12.49, 26.74], [9.79, 7.31, 26.75], [4.66, 5.6, 26.77], [2.9, 10.76, 26.78], [8.05, 8.15, 28.08], [2.92, 6.45, 28.09], [4.64, 9.89, 28.13], [6.39, 13.35, 28.14], [9.78, 11.65, 28.14], [8.88, 9.88, 29.41], [3.76, 8.15, 29.47], [5.5, 11.63, 29.47], [2.08, 13.39, 29.49], [7.25, 6.46, 29.51], [2.01, 9.08, 30.74], [7.19, 10.72, 30.82], [5.46, 7.24, 30.83], [3.78, 12.47, 30.84], [9.04, 5.69, 30.89], [8.29, 12.41, 32.06], [2.86, 10.76, 32.14], [6.16, 9.02, 32.15], [4.79, 5.44, 32.23], [9.75, 7.55, 32.26], [7.91, 3.66, 16.91]], "top_of_the_easiest_route_A": [[1.14, 3.51, 0.18], [2.29, 1.55, 0.42], [5.96, 2.1, 0.69], [6.83, 5.95, 0.91], [0.69, 0.08, 1.31], [4.99, 7.39, 1.31], [3.16, 5.95, 1.7], [4.03, 2.1, 1.92], [7.7, 1.55, 2.19], [0.24, 3.51, 2.43], [1.67, 7.29, 2.92], [7.29, 5.19, 3.05], [3.61, 4.06, 3.06], [4.88, 0.3, 3.14], [6.64, -4.01, 33.38], [7.92, -0.24, 33.46], [4.24, 0.88, 33.46], [9.86, 2.98, 33.59], [1.14, 12.12, 0.18], [2.29, 10.16, 0.42], [5.96, 10.71, 0.69], [6.83, 14.56, 0.91], [0.69, 8.69, 1.31], [4.99, 16.0, 1.31], [3.16, 14.56, 1.7], [4.03, 10.7, 1.92], [7.7, 10.16, 2.19], [0.24, 12.12, 2.43], [1.67, 15.9, 2.92], [7.29, 13.79, 3.05], [3.61, 12.67, 3.06], [4.88, 8.9, 3.14], [6.64, 4.6, 33.38], [7.92, 8.37, 33.46], [4.24, 9.49, 33.46], [9.86, 11.59, 33.59], [1.78, 3.25, 4.25], [6.74, 1.14, 4.28], [5.38, 4.72, 4.36], [8.66, 6.46, 4.38], [3.23, -0.49, 4.46], [2.49, 1.39, 5.63], [7.76, -0.42, 5.68], [4.34, 6.43, 5.68], [6.07, 2.95, 5.69], [0.9, 4.78, 5.78], [4.28, 2.17, 7.01], [6.02, 7.34, 7.04], [0.84, 0.5, 7.06], [7.76, 3.85, 7.07], [2.65, 5.59, 7.09], [6.88, 5.61, 8.38], [1.78, 7.36, 8.38], [5.15, 0.45, 8.39], [3.46, 3.87, 8.43], [8.6, 2.17, 8.48], [8.63, 6.48, 9.7], [5.17, 4.78, 9.75], [3.48, -0.4, 9.79], [6.85, 1.29, 9.79], [1.75, 3.04, 9.8], [5.98, 3.06, 11.09], [0.87, 4.81, 11.11], [7.78, -0.45, 11.12], [2.61, 1.32, 11.15], [4.34, 6.48, 11.17], [7.72, 3.86, 12.4], [2.56, 5.7, 12.5], [4.3, 2.23, 12.51], [0.88, 0.47, 12.5], [6.14, -1.35, 12.55], [5.41, 0.53, 13.72], [8.57, 2.19, 13.81], [3.27, 3.93, 13.86], [1.93, -1.09, 13.87], [6.86, 5.4, 13.92], [3.77, -0.28, 15.04], [5.04, 4.61, 15.16], [1.34, 3.45, 15.14], [6.96, 1.36, 15.27], [8.44, 5.2, 15.69], [1.0, -1.47, 15.97], [4.63, 6.65, 16.22], [5.46, 2.69, 16.5], [3.63, 1.23, 16.87], [7.92, -0.05, 16.89], [1.81, 2.67, 17.27], [2.68, -2.06, 17.51], [6.34, -1.54, 17.79], [8.93, 1.34, 18.5], [5.7, 3.11, 18.78], [2.27, 4.52, 18.66], [3.52, -0.26, 18.74], [8.97, 5.36, 19.81], [5.36, -1.13, 19.88], [3.82, 3.56, 20.15], [7.35, 2.13, 20.02], [1.84, 0.45, 20.07], [1.09, -1.42, 21.22], [6.36, 0.43, 21.3], [4.68, 5.53, 21.28], [2.76, 2.04, 21.53], [8.14, 3.84, 21.37], [2.88, -2.17, 22.62], [8.06, -0.5, 22.64], [6.37, 4.69, 22.68], [4.62, 1.23, 22.71], [1.12, 2.98, 22.84], [8.96, 1.25, 23.98], [3.74, -0.48, 24.03], [5.48, 2.98, 24.04], [7.21, -2.18, 24.04], [2.07, 4.73, 24.06], [7.23, 2.12, 25.36], [5.48, -1.33, 25.38], [8.94, -3.02, 25.39], [2.04, 0.4, 25.4], [3.78, 3.85, 25.42], [6.34, 0.4, 26.71], [8.08, 3.85, 26.72], [9.79, -1.31, 26.74], [4.66, -3.04, 26.76], [2.89, 2.13, 26.77], [8.05, -0.47, 28.08], [2.92, -2.17, 28.08], [4.64, 1.26, 28.11], [6.38, 4.72, 28.12], [9.78, 3.02, 28.12], [8.88, 1.26, 29.4], [3.76, -0.47, 29.45], [5.5, 3.0, 29.45], [2.08, 4.76, 29.48], [7.25, -2.17, 29.51], [2.01, 0.46, 30.73], [7.19, 2.11, 30.81], [5.46, -1.37, 30.83], [3.78, 3.85, 30.83], [9.04, -2.94, 30.89], [8.29, 3.8, 32.05], [2.85, 2.14, 32.13], [6.15, 0.41, 32.15], [4.79, -3.18, 32.23], [9.74, -1.06, 32.27], [1.78, 11.86, 4.26], [6.74, 9.75, 4.28], [5.38, 13.33, 4.36], [8.66, 15.07, 4.38], [3.23, 8.12, 4.46], [2.49, 10.0, 5.64], [7.76, 8.18, 5.68], [4.34, 15.03, 5.69], [6.07, 11.56, 5.69], [0.9, 13.39, 5.78], [4.28, 10.77, 7.01], [6.03, 15.95, 7.03], [0.84, 9.11, 7.05], [7.77, 12.46, 7.07], [2.64, 14.2, 7.09], [6.89, 14.22, 8.37], [1.77, 15.97, 8.39], [5.16, 9.06, 8.39], [3.46, 12.48, 8.43], [8.61, 10.78, 8.48], [8.64, 15.1, 9.7], [5.17, 13.39, 9.74], [3.47, 8.2, 9.79], [6.86, 9.9, 9.8], [1.74, 11.64, 9.8], [5.99, 11.67, 11.08], [0.86, 13.4, 11.11], [7.79, 8.15, 11.13], [2.6, 9.91, 11.15], [4.35, 15.09, 11.16], [7.73, 12.49, 12.39], [2.56, 14.3, 12.48], [4.3, 10.83, 12.48], [0.86, 9.08, 12.49], [6.14, 7.26, 12.54], [5.4, 9.14, 13.72], [8.57, 10.81, 13.78], [3.26, 12.52, 13.82], [1.86, 7.51, 13.89], [6.85, 14.0, 13.93], [3.68, 8.42, 15.0], [5.02, 13.19, 15.12], [1.34, 12.08, 15.12], [6.96, 9.99, 15.24], [8.38, 13.72, 15.76], [0.89, 7.1, 15.98], [4.61, 15.14, 16.28], [5.47, 11.3, 16.48], [3.62, 9.89, 16.86], [8.05, 8.64, 16.82], [1.78, 11.31, 17.27], [2.65, 6.53, 17.46], [6.48, 7.13, 17.7], [7.49, 13.71, 18.02], [8.94, 9.97, 18.53], [5.92, 12.04, 18.63], [2.23, 13.18, 18.64], [3.55, 8.32, 18.67], [9.02, 13.95, 19.85], [5.39, 7.43, 19.82], [3.99, 12.5, 19.95], [7.28, 10.75, 19.96], [1.89, 9.09, 20.02], [1.1, 7.22, 21.21], [6.36, 9.02, 21.28], [4.67, 14.28, 21.28], [2.96, 10.79, 21.28], [8.11, 12.42, 21.37], [2.88, 6.4, 22.58], [8.04, 8.1, 22.64], [6.36, 13.35, 22.65], [4.63, 9.87, 22.65], [1.27, 11.62, 22.7], [8.88, 9.81, 24.07], [3.75, 8.13, 23.98], [5.48, 11.61, 24.0], [7.2, 6.42, 24.03], [2.08, 13.34, 24.05], [7.18, 10.72, 25.4], [5.46, 7.28, 25.36], [8.94, 5.58, 25.37], [2.05, 9.01, 25.37], [3.79, 12.46, 25.41], [6.3, 9.0, 26.74], [8.08, 12.46, 26.74], [9.79, 7.28, 26.74], [4.65, 5.58, 26.76], [2.9, 10.74, 26.76], [8.04, 8.13, 28.07], [2.92, 6.44, 28.08], [4.62, 9.86, 28.13], [6.39, 13.33, 28.13], [9.78, 11.63, 28.13], [8.87, 9.86, 29.4], [3.75, 8.13, 29.47], [5.5, 11.61, 29.46], [2.08, 13.37, 29.48], [7.25, 6.44, 29.5], [2.0, 9.07, 30.74], [7.19, 10.71, 30.82], [5.46, 7.23, 30.83], [3.78, 12.46, 30.84], [9.04, 5.67, 30.88], [8.29, 12.4, 32.05], [2.85, 10.75, 32.14], [6.15, 9.01, 32.15], [4.79, 5.43, 32.23], [9.75, 7.54, 32.26], [7.57, 5.04, 17.92], [4.92, 5.3, 18.45]]}, "run_times": ["search for forms and paths on the learned potential PET-MAD (253 atoms): 13,880 s on 16 vCPUs (Intel Xeon).", "r²SCAN relaxations of forms, paths and saddles in the DFT code, 124 runs (217 to 253 atoms): 64 to 9,340 s each on 8 vCPUs (AMD EPYC, Intel Xeon).", "search for forms and paths on the learned potential PET-MAD, 25 runs (217 to 253 atoms): 3 to 7,803 s each on 8 vCPUs (AMD EPYC, Intel Xeon).", "r²SCAN single point, with a search for lower electronic states, in the DFT code, 12 runs (253 atoms): 20 to 21 s each on one H100.", "HSE06 stresses of the perfect crystal, for its lattice, in the DFT code (2 atoms): 7 s on 16 vCPUs (AMD EPYC).", "HSE06 single point, with a search for lower electronic states, in the DFT code, 7 runs (216 to 253 atoms): 27 to 33 s each on one H100.", "r²SCAN electronic permittivity of the perfect crystal (2 atoms): 3 s on 16 vCPUs (AMD EPYC).", "DD-PBE0 stresses of the perfect crystal, for its lattice, in the DFT code (2 atoms): 12 s on 16 vCPUs (AMD EPYC).", "DD-PBE0 single point, with a search for lower electronic states, in the DFT code, 6 runs (253 atoms): 33 to 39 s each on one H100.", "PBEsol stresses of the perfect crystal, for its lattice, in the DFT code (2 atoms): 3 s on 16 vCPUs (AMD EPYC).", "PBEsol single point, with a search for lower electronic states, in the DFT code, 7 runs (252 to 253 atoms): 14 to 18 s each on one H100.", "r²SCAN single point, with a search for lower electronic states, in the DFT code, 9 runs (216 to 252 atoms): 12 to 44 s each on one H200.", "HSE06 single point, with a search for lower electronic states, in the DFT code, 5 runs (217 to 252 atoms): 22 to 42 s each on one H200.", "DD-PBE0 single point, with a search for lower electronic states, in the DFT code, 6 runs (216 to 252 atoms): 24 to 50 s each on one H200.", "r²SCAN band edges of the perfect crystal (2 atoms): 3 s on 16 vCPUs (AMD EPYC).", "HSE06 band edges of the perfect crystal (2 atoms): 5 s on 16 vCPUs (AMD EPYC).", "DD-PBE0 band edges of the perfect crystal (2 atoms): 5 s on 16 vCPUs (AMD EPYC).", "PBEsol band edges of the perfect crystal (2 atoms): 3 s on 16 vCPUs (AMD EPYC).", "PBEsol single point, with a search for lower electronic states, in the DFT code, 5 runs (216 to 217 atoms): 172 to 265 s each on 8 vCPUs (AMD EPYC)."]}